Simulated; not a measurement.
{"material": "Pbca PdSe₂(001) on P4/nmm PrSF(001)", "family": "junctions of semiconductors and insulators", "design": {"substrate": "PrSF", "film": "PdSe2", "fit": 1}, "method": "One abrupt interface between two stoichiometric slabs in vacuum, at 0 K, with the film strained to the substrate. Indices are on the axes of each space group's standard setting. Each crystal was relaxed beforehand in r²SCAN+rVV10 in VASP. The learned potential PET-MAD ranked its faces and endings, and with D3 chose the arrangement, and but for magnetic metals and some other magnets set the film's thinning and inner displacements and each slab's far face, which DFT holds as they are. r²SCAN+rVV10 in our DFT code (PAW, 480 eV, dipole correction) relaxed up to 6 Å on each side of the interface, and the same atoms of each slab alone, for up to three pairs of endings. The values are those of the pair with the highest work of separation less the cost of its two cuts, which is the potential's less what the bare slabs gain in DFT. Band edges are those of the unstrained bulk crystals in HSE06, plus any spin–orbit shift, lined up by the atoms' potentials in each slab's middle, and followed to the interface along any field there. The spin–orbit shifts of PdSe₂ are HSE06's own, on that build. They're how far the whole zone's edges move, against the mean potential, when the coupling is turned on. The spin–orbit shifts of PrSF are from r²SCAN in VASP.", "check_against_measurements": {"summary": "The valence offsets were compared with published measurements on 103 pairs, whatever face was measured, and the conduction offsets on 40, many of them derived from measured gaps. They were 0.91 and 0.93 eV off (root mean square). Half of the valence offsets were within 0.38 eV, but 19 missed by over 1 eV, and the worst by 3.9 eV. Sorted afterwards, those with a face that is said to be made neutral by a partly filled plane, or with a warning of a field, did no better than predicting no change, and those with a gap of over 6 eV were about 1.2 eV off. The work and the dipole are unchecked. About a fifth of the library was added after this comparison: most of its magnets, ordered alloys and semimetals, every crystal of over 24 atoms, and those with Pr, Nd or a noble gas.", "properties": {"valence offset": {"bar": "missed, with a mean error in a change of 0.92 eV, against a bar of 0.35 and 1.76 for predicting no change", "least_change_taken_as_resolved": "0.95 eV"}, "conduction offset": {"bar": "missed, with a mean error in a change of 0.70 eV, against a bar of 0.35 and 1.42 for predicting no change", "least_change_taken_as_resolved": "0.95 eV"}}}, "warnings": ["The 4f electrons of Pr are held in the core, as for a trivalent atom, by pslibrary's PAW files with an added f projector that was set by agreement with VASP.", "In real PrSF, 4f levels can lie inside this gap, which may then be narrower, and neither code has them.", "Nothing tests how far the two crystals would react in time, or whether this interface could be grown. Other faces, endings or oxygen contents can give very different values."], "caution": "Some of these results are doubtful; see the notes after them.", "substrate": {"formula": "PrSF", "space_group": "P4/nmm", "lattice_lengths_A": [3.972, 3.972, 6.928], "face": "(001)", "cells_in_the_ending": 1, "outer_planes_before_relaxing": "S, Pr at 0.8 Å, F₂ at 2.4 Å", "on_the_relaxed_bare_face": "each element's outermost atom lies at a depth of 0.0 Å for S, 0.9 Å for Pr and 2.5 Å for F", "hse06_gap_eV": 2.08, "r2scan_rvv10_gap_without_spin_orbit_coupling_eV": 1.63, "spin_orbit_coupling_included": true, "bare_ionisation_energy_eV": 6.92, "bare_electron_affinity_eV": 4.85}, "film": {"formula": "PdSe2", "space_group": "Pbca", "lattice_lengths_A": [5.777, 5.901, 7.745], "face": "(001)", "cells_in_the_ending": 1, "outer_planes_before_relaxing": "Se₂, Pd₂ at 0.7 Å, Se₂ at 1.4 Å", "on_the_relaxed_bare_face": "each element's outermost atom lies at a depth of 0.0 Å for Se and 0.9 Å for Pd", "note": "The lattice lengths are the unstrained crystal's, and the bare levels the strained film's.", "hse06_gap_eV": 0.6, "r2scan_rvv10_gap_without_spin_orbit_coupling_eV": 0.07, "spin_orbit_coupling_included": true, "bare_ionisation_energy_eV": 4.9, "bare_electron_affinity_eV": 4.3}, "fit": "1 cell of PdSe₂(001) on 2 of PrSF(001), with [010] along [110], in 31.6 Å² and 72 atoms; the film is strained by −2.8% and −4.8% in the plane and +7.6% along its normal", "values": {"valence_offset_eV": 1.5, "conduction_offset_eV": 0.02, "work_of_separation_J_per_m2": 0.56, "shortest_distance_across_A": 3.3, "interface_dipole_eV": -0.53, "alignment": "between types I and II, as the two conduction edges are nearly level"}, "standard_errors": {"valence_offset_eV": 0.2, "conduction_offset_eV": 0.2, "interface_dipole_eV": 0.2}, "definitions": {"valence_offset_eV": "The film's valence edge less the substrate's.", "conduction_offset_eV": "The film's conduction edge less the substrate's.", "work_of_separation_J_per_m2": "The energy to part the interface into two relaxed slabs, with the film still strained.", "shortest_distance_across_A": "The shortest distance between an atom of the substrate and one of the film.", "interface_dipole_eV": "How far joining raises the film's levels against the substrate's, from where a common vacuum level puts them.", "standard_errors": "Rough allowances for tied endings, a field in a slab, charge in r²SCAN's bands or a semimetal's gap on the k-mesh. They aren't statistical, and leave out the method's own error."}, "search": ["the learned potential PET-MAD, with D3's dispersion, relaxed 32 placings, and has a work of separation of 0.58 J/m² for this one", "PrSF ends, before relaxing and in one cell of its face, in S, Pr at 0.8 Å, F₂ at 2.4 Å", "PdSe₂ ends, before relaxing and in one cell of its face, in Se₂, Pd₂ at 0.7 Å, Se₂ at 1.4 Å", "the potential has no spin, and was given La in place of Pr"], "other_endings": [], "bonding": "shortest distance across 3.30 Å (Pd–S, the film's atom first); contacts within 1.17 times their covalent radii and 0.7 Å of both atoms' shortest: Se–Pr 6.3 per nm² at 3.39 Å", "structure": {"cell_A": [[3.972, 3.972, 0.0], [-3.972, 3.972, 0.0], [0.0, 0.0, 57.6]], "symbols": "S Pr F F Pr S S Pr F F Pr S S Pr F F Pr S S Pr F F Pr S S Pr F F Pr S S Pr F F Pr S Se Se Pd Pd Se Se Se Se Pd Pd Se Se Se Se Pd Pd Se Se Se Se Pd Pd Se Se Se Se Pd Pd Se Se Se Se Pd Pd Se Se", "substrate_atoms": 36, "positions_from_the_learned_potential_A": [[-1.98, 3.97, 6.77], [0.01, 1.98, 7.7], [-3.97, 3.97, 9.35], [-1.98, 5.95, 9.35], [-1.99, 3.97, 10.97], [0.0, 1.99, 11.84], [-1.99, 3.97, 13.92], [0.0, 1.99, 14.76], [0.0, 0.0, 16.34], [1.99, 1.99, 16.34], [-1.99, 3.97, 17.93], [0.0, 1.99, 18.77], [-1.99, 3.97, 20.84], [0.0, 1.98, 21.72], [-3.97, 3.97, 23.33], [-1.98, 5.96, 23.33], [-1.98, 3.97, 24.98], [0.01, 1.97, 25.85], [1.99, 3.97, 6.77], [0.01, 5.95, 7.7], [0.01, 3.97, 9.35], [1.99, 5.95, 9.35], [1.99, 3.97, 10.97], [0.0, 5.96, 11.84], [1.99, 3.97, 13.92], [0.0, 5.96, 14.76], [0.0, 3.97, 16.34], [-1.99, 1.99, 16.34], [1.99, 3.97, 17.93], [0.0, 5.96, 18.77], [1.99, 3.97, 20.84], [0.0, 5.96, 21.72], [0.0, 3.97, 23.34], [-1.98, 1.98, 23.34], [1.99, 3.97, 24.99], [-0.02, 5.97, 25.85], [-0.4, 6.37, 50.82], [0.42, 1.58, 50.83], [2.45, 4.41, 49.99], [-1.54, 4.42, 49.99], [1.31, 6.42, 49.2], [0.48, 3.28, 49.2], [3.31, 4.47, 46.64], [-1.49, 5.3, 46.64], [0.47, 6.43, 45.83], [0.47, 2.46, 45.83], [1.6, 4.42, 45.01], [-1.54, 3.59, 45.01], [-0.38, 6.4, 42.48], [0.45, 1.6, 42.48], [2.46, 4.45, 41.66], [-1.51, 4.45, 41.66], [1.33, 6.46, 40.84], [0.5, 3.32, 40.84], [3.31, 4.48, 38.32], [-1.5, 5.31, 38.32], [0.47, 6.43, 37.5], [0.47, 2.46, 37.5], [1.6, 4.42, 36.68], [-1.54, 3.59, 36.68], [-0.38, 6.4, 34.15], [0.45, 1.6, 34.15], [2.46, 4.45, 33.33], [-1.51, 4.45, 33.33], [1.32, 6.46, 32.51], [0.5, 3.31, 32.51], [3.28, 4.41, 29.97], [-1.55, 5.26, 29.97], [0.43, 6.38, 29.16], [0.43, 2.41, 29.16], [1.56, 4.37, 28.35], [-1.59, 3.54, 28.35]], "relaxed_positions_A": [[-1.98, 3.97, 6.77], [0.01, 1.98, 7.7], [-3.97, 3.97, 9.35], [-1.98, 5.95, 9.35], [-1.99, 3.97, 10.97], [0.0, 1.99, 11.84], [-1.99, 3.97, 13.92], [0.0, 1.99, 14.76], [0.0, 0.0, 16.34], [1.99, 1.99, 16.34], [-1.99, 3.97, 17.93], [0.0, 1.99, 18.77], [-1.99, 3.97, 20.84], [0.0, 1.99, 21.7], [-3.97, 3.97, 23.28], [-1.99, 5.96, 23.28], [-1.98, 3.97, 24.87], [0.01, 1.96, 25.77], [1.99, 3.97, 6.77], [0.01, 5.95, 7.7], [0.01, 3.97, 9.35], [1.99, 5.95, 9.35], [1.99, 3.97, 10.97], [0.0, 5.96, 11.84], [1.99, 3.97, 13.92], [0.0, 5.96, 14.76], [0.0, 3.97, 16.34], [-1.99, 1.99, 16.34], [1.99, 3.97, 17.93], [0.0, 5.96, 18.77], [1.99, 3.97, 20.84], [-0.0, 5.96, 21.7], [0.0, 3.97, 23.28], [-1.99, 1.99, 23.28], [1.99, 3.98, 24.87], [-0.02, 5.97, 25.77], [-0.43, 6.34, 50.68], [0.39, 1.55, 50.68], [2.42, 4.38, 49.84], [-1.57, 4.39, 49.84], [1.28, 6.39, 49.05], [0.45, 3.25, 49.05], [3.27, 4.44, 46.49], [-1.52, 5.27, 46.49], [0.44, 6.4, 45.69], [0.44, 2.43, 45.69], [1.57, 4.39, 44.86], [-1.57, 3.56, 44.87], [-0.41, 6.37, 42.33], [0.42, 1.57, 42.33], [2.43, 4.42, 41.51], [-1.54, 4.42, 41.52], [1.3, 6.43, 40.69], [0.46, 3.29, 40.7], [3.28, 4.45, 38.17], [-1.53, 5.28, 38.17], [0.44, 6.4, 37.35], [0.44, 2.43, 37.35], [1.57, 4.39, 36.53], [-1.57, 3.56, 36.53], [-0.41, 6.37, 34.0], [0.42, 1.57, 34.0], [2.43, 4.42, 33.18], [-1.54, 4.42, 33.18], [1.3, 6.43, 32.37], [0.47, 3.29, 32.37], [3.29, 4.42, 29.83], [-1.54, 5.28, 29.83], [0.42, 6.4, 29.0], [0.44, 2.41, 29.0], [1.56, 4.37, 28.21], [-1.58, 3.54, 28.21]], "largest_force_eV_per_A": 0.059}, "notes_on_the_results": {"warnings": ["In r²SCAN's narrower gaps the two crystals' bands overlap, so charge that passes between them may make the offsets too small.", "The comparison with measurements had no search of the whole zone, and took every spin–orbit shift from r²SCAN, so it doesn't test how the edges of PdSe₂ are found here."]}, "run_times": ["structure search with the learned potential PET-MAD and D3 (72 atoms): 153 s on 16 vCPUs (AMD EPYC).", "r²SCAN+rVV10 potentials and edges of a bulk crystal in our DFT code, 2 runs (6 to 12 atoms): 6 to 7 s each on 16 vCPUs (AMD EPYC, Intel Xeon).", "HSE06 band edges of a bulk crystal in our DFT code (6 atoms): 21 s on 16 vCPUs (Intel Xeon).", "HSE06 band edges of a bulk crystal in our DFT code (12 atoms): 19 s on 16 vCPUs (AMD EPYC).", "r²SCAN+rVV10 relaxation of a slab in our DFT code, 3 runs (36 to 72 atoms): 53 to 433 s each on 16 vCPUs (AMD EPYC, Intel Xeon).", "r²SCAN+rVV10 single point of a slab in our DFT code, 3 runs (36 to 72 atoms): 18 to 99 s each on 16 vCPUs (AMD EPYC, Intel Xeon).", "HSE06 band edges of PrSF, at listed points and over the zone, in our DFT code (6 atoms): 8 s on 16 vCPUs (Intel Xeon).", "HSE06 band edges of PdSe₂, at listed points and over the zone, in our DFT code (12 atoms): 21 s on 16 vCPUs (AMD EPYC).", "HSE06 band edges of PdSe₂ over the zone, without and with spin–orbit coupling, each started from r²SCAN, in our DFT code (12 atoms): 339 s on 16 vCPUs (Intel Xeon)."]}